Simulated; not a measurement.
{"series": "The ideal strength of hexagonal-diamond crystals in tension along [2 -1 -1 0]", "what_changes": "the crystal", "about": "These values are gathered from the members' own records, and the series may have further members that aren't given here. A pair of members is compared in the methods that have both. The methods disagree on it if two put it in opposite orders, each by more than any stated margin, and it's otherwise too close to tell if one is within that margin. Signs are counted likewise. A percentage is null where the mean size is within the margin. Agreement between methods doesn't show that they're right.", "quantities": [{"quantity": "the peak stress, in GPa", "methods_and_checks": ["The ideal strength is the first peak of the true stress against the engineering strain, along a path that keeps the cell's periodicity and the symmetry that the load leaves. It is an upper bound for a crystal with no defects, and real ones usually fail far below it. Each functional followed its own path in VASP 6.6.1 (a patched build), but any value of HSE06's is an estimate from a single point. On the cases calculated so far, the main method missed its check against published measurements, most of them taken from abstracts or at second hand: the limit in tension should be at least the strength of the best whiskers, nanowires and sheets, and was 2.4 times that at the median of 31 axes. But it was over 10% below in 5, mostly fcc metals along [1 1 0], whose measurements are themselves doubtful. Over all, the order was right in 84% of the pairs whose measurements differ by over 30%."], "members": [{"member": "hexagonal-diamond Si", "r2SCAN": 22.3, "PBEsol": 17.8, "RPBE": 19.3, "HSE06": 23.3}, {"member": "hexagonal-diamond Ge", "r2SCAN": 14.2, "PBEsol": 11.4, "RPBE": 11.1, "HSE06": 15.2}], "agreement": {"margin": 0.2, "all methods": {"on_each_member's_sign": {"agree": 2, "disagree": 0}, "on_each_pair's_order": {"agree": 1, "disagree": 0}}, "PBEsol against r2SCAN": {"on_each_member's_sign": {"agree": 2, "disagree": 0}, "on_each_pair's_order": {"agree": 1, "disagree": 0}, "mean_difference": -3.65, "mean_absolute_difference_as_percent_of_the_mean_size": 20.0, "mean_absolute_difference_in_changes_between_members_as_percent_of_their_mean_size": 21.0}, "RPBE against r2SCAN": {"on_each_member's_sign": {"agree": 2, "disagree": 0}, "on_each_pair's_order": {"agree": 1, "disagree": 0}, "mean_difference": -3.05, "mean_absolute_difference_as_percent_of_the_mean_size": 16.7, "mean_absolute_difference_in_changes_between_members_as_percent_of_their_mean_size": 1.2}, "HSE06 against r2SCAN": {"on_each_member's_sign": {"agree": 2, "disagree": 0}, "on_each_pair's_order": {"agree": 1, "disagree": 0}, "mean_difference": 1.0, "mean_absolute_difference_as_percent_of_the_mean_size": 5.5, "mean_absolute_difference_in_changes_between_members_as_percent_of_their_mean_size": 0.0}}}, {"quantity": "the strain at the peak, in per cent", "methods_and_checks": ["The ideal strength is the first peak of the true stress against the engineering strain, along a path that keeps the cell's periodicity and the symmetry that the load leaves. It is an upper bound for a crystal with no defects, and real ones usually fail far below it. Each functional followed its own path in VASP 6.6.1 (a patched build), but any value of HSE06's is an estimate from a single point. On the cases calculated so far, the main method missed its check against published measurements, most of them taken from abstracts or at second hand: the limit in tension should be at least the strength of the best whiskers, nanowires and sheets, and was 2.4 times that at the median of 31 axes. But it was over 10% below in 5, mostly fcc metals along [1 1 0], whose measurements are themselves doubtful. Over all, the order was right in 84% of the pairs whose measurements differ by over 30%."], "members": [{"member": "hexagonal-diamond Si", "r2SCAN": 25.0, "PBEsol": 19.1, "RPBE": 22.5}, {"member": "hexagonal-diamond Ge", "r2SCAN": 22.5, "PBEsol": 17.5, "RPBE": 22.5}], "agreement": {"margin": 2.0, "all methods": {"on_each_member's_sign": {"agree": 2, "disagree": 0}, "on_each_pair's_order": {"agree": 0, "disagree": 0, "too_close_to_tell": 1}}, "PBEsol against r2SCAN": {"on_each_member's_sign": {"agree": 2, "disagree": 0}, "on_each_pair's_order": {"agree": 0, "disagree": 0, "too_close_to_tell": 1}, "mean_difference": -5.45, "mean_absolute_difference_as_percent_of_the_mean_size": 22.9, "mean_absolute_difference_in_changes_between_members_as_percent_of_their_mean_size": 36.0}, "RPBE against r2SCAN": {"on_each_member's_sign": {"agree": 2, "disagree": 0}, "on_each_pair's_order": {"agree": 0, "disagree": 0, "too_close_to_tell": 1}, "mean_difference": -1.25, "mean_absolute_difference_as_percent_of_the_mean_size": 5.3, "mean_absolute_difference_in_changes_between_members_as_percent_of_their_mean_size": 100.0}}}]}